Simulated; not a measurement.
{"property": "local vibrational modes of a defect", "host": "zinc-blende GaAs", "formula": "GaAs", "defect": "Ga on a site of As paired with S on a site of As", "symbol": "Ga_As–S_As", "charge": "0", "space_group_of_the_host": "F-43m", "series": ["Local modes of S on a site of As paired with another defect, in zinc-blende GaAs", "Local modes of Ga_As–S_As in zinc-blende GaAs, by charge", "Local modes of Ga_As–S_As(0) across hosts"], "method": "Every value is calculated by DFT, and not measured, in the plane-wave PAW program VASP 6.6.1, and is in the meta-GGA r²SCAN unless it's under another method's name. The cell has 64 sites, on the lattice of r²SCAN in our DFT code, with a shifted 2×2×2 k-mesh, a cutoff of 500 eV and the PAW files As_GW, Ga_d_GW and S_GW. Each run began with a rough one in PBEsol. The form and spin that it starts from were the lowest at this charge in HSE06, in a search of many sites, shapes and spins in our DFT code, on an earlier build, in which this charge is stable for some Fermi levels. That leaves out states whose carrier spreads into the host's bands. Such a search misses a lower form in about 4% of cases. r²SCAN relaxed that start, and moved the light atom (S#1) by ±0.02 Å along three axes. The other force constants began as the perfect supercell's in r²SCAN, with guessed springs for new bonds. Those that a local mode needs were then calculated, by further moves along it, until at least 95% of it lay along calculated moves. That analysis is by our own code. To compare methods, r²SCAN, the screened hybrid HSE06 and the GGAs PBEsol and RPBE were each set to relax the defect in a cell of 64 sites with one k-point, and to move one light atom there along its stiffest axis. All keep that one lattice. Each method's own would change its values. There is no dispersion term, spin–orbit coupling, temperature or zero-point expansion of the lattice.", "lab_check": "For modes of heavier atoms, r²SCAN passed a check against 45 measured lines in semiconductors, with none in an oxide. It found no mode for one. Its harmonic values of the rest were 2.0% off on average and 9% at worst, and its changes between defects in one host were 8% off, with the right sign in 269 of the 270 that were over 3%. HSE06 was about 2% off, and PBEsol and RPBE 3 to 4% too low. Over both H and heavier atoms, 45 isotope shifts were 4.6% off. Most of the measured lines were read in abstracts, reviews and tables, and no mode in a gap of the host's bands was among them.", "known_error": "No larger cell was tried in this host. In silicon, a cell of this size with this k-mesh mostly gave wavenumbers up to 3% lower than one of 216 sites, and another structure for H beside Pt or Ag. Harder PAW files at 950 eV changed 115 defects' modes by 0.5% on average and 7% at most. Moving every atom changed three defects' by at most 0.2%. A mode near a band's edge can count as local in one cell and not in another, and one can be missed if it's weakly localised, above all in a gap, or if it lies mostly on a displaced neighbour. Under 1,000 cm⁻¹ HSE06's values, which come from its forces, are now and then rough. ", "definitions": "A local mode here lies outside the perfect crystal's phonon bands (over 1% above their top, or in a gap and 2.5% clear of them), and has at least 30% of its kinetic energy on the light atoms and their neighbours. The defect's other atoms may have modes of their own, which are given apart, and only where they were calculated and lie over 2% above the bands. The point group is that of the atoms within about 3 Å of the defect, to 0.05 Å. Modes that it makes degenerate are given as one, at their mean, since the cell's shape and its k-points can split them, and can lower the point group too. Wavenumbers are harmonic unless they're called anharmonic, and are for each element's commonest isotope. Whether a mode shows in infrared absorption or Raman scattering isn't calculated. A light atom's force constants and own wavenumbers are with every other atom held, along its three principal axes, and aren't lines of a spectrum. Its quartiles are those of the wavenumbers among which its kinetic energy along that axis is shared once all atoms move. Inside the host's bands these are rough, since they rest mostly on the perfect crystal's force constants, and are no sharp lines. A small v is a vacancy.", "notes": ["In r²SCAN an empty level lies only 0.08 eV above a filled one of the same spin, which can soften its modes too much."], "structure_in_r²SCAN": {"shape": "One Ga lies on a 4-fold site of As, with 4 Ga at 2.37 to 2.43 Å. One S lies on a 4-fold site of As, with 4 Ga at 2.43 to 2.53 Å. Those two atoms are 4.07 Å apart.", "point_group": "Cs", "atoms_Å": {"S#1": "0.000 0.000 0.000", "Ga#2": "1.390 -1.391 1.434", "Ga#3": "-1.475 -1.389 -1.423", "Ga#4": "1.389 1.474 -1.425", "Ga#5": "-1.504 1.501 1.372", "Ga#6": "-2.875 2.878 0.005"}, "largest_force_left_eV/Å": 0.008}, "electrons_in_r²SCAN": {"net_spin_μB": 1, "moments_in_the_atoms'_spheres_μB": {"Ga#6": 0.13}, "least_gap_within_one_spin_at_the_k_point_eV": 0.08, "energies_of_other_net_spins_above_it_unrelaxed_with_64_sites_and_one_k_point_eV": {"3 μB": 1.31}}, "top_of_the_host's_phonon_bands_in_r²SCAN": "285 cm⁻¹, from the force constants of a perfect cell of 216 sites. Those lack the long-range field of the longest longitudinal optical waves, which may lie higher, or in a gap. Without that field a gap among the optical bands can also close, and a mode in it then isn't listed.", "local_modes": "In r²SCAN none was found about S#1, whose motion is shared among the host's own modes, or only weakly localised.", "light_atoms_in_r²SCAN": [{"atom": "S#1", "neighbours_Å": {"Ga#2": 2.434, "Ga#3": 2.476, "Ga#4": 2.477, "Ga#5": 2.53}, "principal_axes": [{"axis": "-0.59 0.58 -0.56", "force_constant_eV/Å²": 7.58, "own_wavenumber_cm⁻¹": 254, "quartiles_cm⁻¹": [250, 270, 280]}, {"axis": "0.70 0.71 0.00", "force_constant_eV/Å²": 6.63, "own_wavenumber_cm⁻¹": 238, "quartiles_cm⁻¹": [230, 240, 260]}, {"axis": "-0.40 0.39 0.83", "force_constant_eV/Å²": 5.77, "own_wavenumber_cm⁻¹": 221, "quartiles_cm⁻¹": [220, 220, 240]}]}], "own_wavenumber_of_S#1_along_its_stiffest_axis": {"by_method_with_64_sites_and_one_k_point_cm⁻¹": {"r²SCAN": 252, "HSE06": 256, "PBEsol": 245, "RPBE": 254}, "methods'_range_as_%_of_their_mean": 4.0}, "bonds_by_method_with_64_sites_and_one_k_point_Å": {"mean from S#1 to Ga#2, Ga#3, Ga#4 and Ga#5": {"r²SCAN": 2.482, "HSE06": 2.479, "PBEsol": 2.474, "RPBE": 2.472}}, "host_crystal": {"primitive_cell_Å": ["2.8340 -2.8341 0.0000", "-2.8340 0.0000 -2.8340", "2.8340 2.8341 0.0000"], "supercell_matrices": {"64 sites": [[2, 4, 2], [2, 0, 2], [2, 0, -2]]}}, "run_times": ["r²SCAN relaxation, force constants and local modes, in VASP, in the small cell, on a 2×2×2 k-mesh (64 atoms): 7,294 s on 32 vCPUs (Intel Xeon).", "r²SCAN relaxation and displacements, in VASP, in the small cell (64 atoms): 1,086 s on 32 vCPUs (Intel Xeon).", "HSE06 relaxation and displacements, in VASP, in the small cell (64 atoms): 2,883 s on 32 vCPUs (AMD EPYC).", "PBEsol relaxation and displacements, in VASP, in the small cell (64 atoms): 433 s on 32 vCPUs (Intel Xeon).", "RPBE relaxation and displacements, in VASP, in the small cell (64 atoms): 277 s on 32 vCPUs (Intel Xeon).", "r²SCAN single point at another spin, in VASP, in the small cell (64 atoms): 115 s on 32 vCPUs (AMD EPYC)."]}